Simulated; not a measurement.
{"formula": "Fr2Ga2Sb2O7", "space_group": "P-3m1", "property": "effective masses", "method": {"name": "r²SCAN without spin–orbit coupling or phonons, as the bare bands' conductivity masses, averaged over each edge's carriers at 300 K", "program": "The DFT code and BoltzTraP2 26.3.1"}, "notes": ["A carrier's mass is the harmonic mean over directions.", "The distance to the next band is the least at one k-point, among the states within 0.1 eV of the edge.", "Coordinates of k are in the reciprocal axes of the conventional cell.", "The remaining notes are on the crystal's structure and ground state.", "Nearly all the compounds of Fr from which the hull is built are copies of like elements' compounds, so a missing competing phase is likelier than usual.", "The gap in r²SCAN is typically 20 to 30% too narrow, by our tests."], "caution": "Some of these results are doubtful; see the notes after them.", "values": {"electron_mass_mₑ": 0.95, "electron_masses_by_direction_mₑ": {"in the ab plane": 0.76, "along c": 1.9}, "electron_density_of_states_mass_mₑ": 1.5, "effective_density_of_conduction_states_at_300_K_per_cm3": 4.7e+19, "conduction_bottom_at": "K", "distance_to_the_next_conduction_band_eV": 0.93, "hole_mass_mₑ": 14, "hole_masses_by_direction_mₑ": {"in the ab plane": 12, "along c": 29}, "hole_density_of_states_mass_mₑ": 26, "effective_density_of_valence_states_at_300_K_per_cm3": 3.4e+21, "valence_top_at": "near k = (0.25, 0.25, 0.5)", "distance_to_the_next_valence_band_eV": 0.0}, "structure": {"cell": {"a": 5.831, "c": 9.407}, "sites": [["Fr", "2d", "1/3", "2/3", 0.3992], ["Ga", "2c", 0, 0, 0.1893], ["Sb", "2d", "1/3", "2/3", 0.8507], ["O", "1a", 0, 0, 0], ["O", "6i", 0.1708, 0.8292, 0.7369]], "relaxed_in": "r²SCAN", "starting_structure": "a guess, made by putting other elements into another crystal's structure, with its cell estimated from like compounds, by learned potentials and a fit to DFT's volumes"}, "ground_state": {"method": "r²SCAN", "program": "dft", "energy_above_hull_meV_per_atom": 0, "magnetic_order": "none"}, "notes_on_the_results": {"notes": ["HSE06 puts the valence top near k = (0.17, 0.17, 0), so the holes' masses may differ from these."], "on_the_method": {"known_error": "We have no test on bands as narrow as its holes', whose masses depend strongly on the functional, and whose real carriers often hop as small polarons, while in our tests the electrons' masses of 12 semiconductors were 8% off HSE06's."}}, "run_times": {"this_property": ["r²SCAN single point with band energies, 3 runs (13 atoms, 36 k-points): from 12 s (bands at 1 k-point) to 59 s (bands at 48 k-points) on 4 vCPUs (Intel Xeon), summing to 94 s.", "r²SCAN single point with band energies, 3 runs (13 atoms, 36 k-points): from 26 s (bands at 126 k-points) to 58 s (bands at 320 k-points) on 16 vCPUs (Intel Xeon), summing to 2.2 min.", "BoltzTraP2, band interpolation and Boltzmann transport (13 atoms, 5 bands, 169 irreducible k-points): 6 s on 4 vCPUs (AMD EPYC).", "Together these used 43 vCPU-minutes."]}}